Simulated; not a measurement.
{"formula": "Pm6CrSi2S14", "space_group": "P1", "property": "magnetic ground state among collinear orders", "method": {"name": "r²SCAN", "program": "our DFT code", "known_error": "On insulators without a U in our tests, it told rightly whether a magnet has a net moment or is an antiferromagnet in 124 of 135, missed measured ordered moments by 0.4 μB on average, and gave an order to 9 of 22 that really have none. Its competing phases and elements may have used any of our builds. Put on one zero, their energies agreed within 0.13 meV per atom in nine of ten, but about one magnetic run in fifty ended in another state."}, "notes": ["The moments are spins alone, and a site's is that within a sphere whose radius is about 0.4 of its atom's shortest bond.", "Pm is calculated as trivalent, with its 4f electrons held in the core, so their moment and levels are left out. Its PAW file is pslibrary's, regenerated with an added f projector that was set by agreement with VASP."], "caution": "Some of these results are doubtful; see the notes after them.", "structure": {"cell": {"a": 5.702, "b": 10.033, "c": 10.146, "alpha": 119.33, "beta": 90.39, "gamma": 90.04}, "sites": [["Pm", "1a", 0, 0, 0], ["Pm", "1a", 0.0006, 0.4114, 0.5132], ["Pm", "1a", 0.0037, 0.8878, 0.4069], ["Pm", "1a", 0.495, 0.1224, 0.7642], ["Pm", "1a", 0.4969, 0.6447, 0.8702], ["Pm", "1a", 0.4993, 0.5303, 0.2756], ["Cr", "1a", 0.7325, 0.7662, 0.6364], ["Si", "1a", 0.0821, 0.4348, 0.9702], ["Si", "1a", 0.5897, 0.0979, 0.3059], ["S", "1a", 0.2224, 0.1005, 0.3085], ["S", "1a", 0.2245, 0.3573, 0.7501], ["S", "1a", 0.227, 0.2868, 0.0443], ["S", "1a", 0.2274, 0.657, 0.1121], ["S", "1a", 0.4824, 0.9357, 0.8971], ["S", "1a", 0.5001, 0.8464, 0.4801], ["S", "1a", 0.5014, 0.5268, 0.5554], ["S", "1a", 0.7152, 0.4319, 0.9682], ["S", "1a", 0.7322, 0.2442, 0.2292], ["S", "1a", 0.732, 0.8759, 0.1645], ["S", "1a", 0.7334, 0.1759, 0.5262], ["S", "1a", 0.9643, 0.0047, 0.724], ["S", "1a", 0.965, 0.6829, 0.7925], ["S", "1a", 0.9827, 0.5977, 0.3792]], "relaxed_in": "r²SCAN", "starting_structure": "a guess, made by putting other elements into another crystal's structure, and relaxing or resizing it with learned potentials"}, "values": {"magnetic_order_without_4f_moments": "antiferromagnetic", "kind_of_order_is_decided_in_this_method": true, "net_moment_without_4f_moments_μB_per_formula_unit": 0.0, "site_moments_without_4f_moments_μB": {"Cr": [3.34, -3.34]}, "list_of_orders_from_another_structure_or_filling": [{"order": "the ground state's order (spins opposed in all of the Cr–Cr pairs at 5.70 Å, all at 10.03 Å and none at 10.15 Å)", "energy_meV_per_magnetic_atom": -2.7}, {"order": "spins opposed in all of the Cr–Cr pairs at 5.70 Å, all at 10.03 Å and all at 10.15 Å", "energy_meV_per_magnetic_atom": -2.7}, {"order": "spins opposed in all of the Cr–Cr pairs at 5.70 Å, none at 10.03 Å and none at 10.15 Å", "energy_meV_per_magnetic_atom": -2.7}, {"order": "spins opposed in none of the Cr–Cr pairs at 5.70 Å, all at 10.03 Å and none at 10.15 Å", "energy_meV_per_magnetic_atom": -0.1}, {"order": "parallel spins", "energy_meV_per_magnetic_atom": 0}]}, "ground_state": {"method": "r²SCAN", "program": "our DFT code", "energy_above_hull_meV_per_atom": 0}, "notes_on_the_results": {"notes": ["By their coarse meshes of k-points, the list's energies can be several meV off.", "The runs in the list of orders had another structure, spin state or filling of the orbitals than the ground state, so their energies don't measure the coupling of its spins.", "The crystal's relaxation began in space group P3 with 23 atoms in the primitive cell, and didn't keep that symmetry.", "Spins are opposed in all of the Cr–Cr pairs at 5.70 Å. The spins form alternating (1 −1 0) layers, 4.8 Å apart.", "This is the lowest state found from 12 collinear starts. The list's distances and energies, per Cr, are from rougher runs with fewer k-points, on one structure close to the final one. With the two compared states relaxed and with the full k-points, this state lies 2.7 meV per Cr below parallel spins. The list leaves out further states, from 0.0 up.", "The starting structure's symmetry leaves electrons in a partly filled degenerate level, so strains that split it were tried too, and led to this state.", "Parallel spins gain 151 meV per Cr on leaving the crystal's symmetry, under which the electrons share a degenerate level's orbitals equally. That comes from filling some of those orbitals rather than others, together with the distortion, and mostly from the filling if the atoms hardly move. The comparison of the orders allows for it.", "Without a U, the gap in r²SCAN of a compound with moments on an open d shell can be several times too narrow."]}}